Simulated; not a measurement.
{"material": "Pnma CaSc₂O₄(100) on P-3m1 Hf₂N₂S(0001)", "family": "junctions of semiconductors and insulators", "design": {"substrate": "Hf2N2S", "film": "CaSc2O4", "fit": 1}, "method": "One abrupt interface between two stoichiometric slabs in vacuum, at 0 K, with the film strained to the substrate. Indices are on the axes of each space group's standard setting. Each crystal was relaxed beforehand in r²SCAN+rVV10 in VASP. The learned potential PET-MAD ranked its faces and endings, and with D3 chose the arrangement, and but for magnetic metals and some other magnets set the film's thinning and inner displacements and each slab's far face, which DFT holds as they are. r²SCAN+rVV10 in our DFT code (PAW, 480 eV, dipole correction) relaxed up to 6 Å on each side of the interface, and the same atoms of each slab alone, for up to three pairs of endings. The values are those of the pair with the highest work of separation less the cost of its two cuts, which is the potential's less what the bare slabs gain in DFT. Band edges are those of the unstrained bulk crystals in HSE06, plus any spin–orbit shift from r²SCAN in VASP, lined up by the atoms' potentials in each slab's middle, and followed to the interface along any field there.", "check_against_measurements": {"summary": "The valence offsets were compared with published measurements on 103 pairs, whatever face was measured, and the conduction offsets on 40, many of them derived from measured gaps. They were 0.91 and 0.93 eV off (root mean square). Half of the valence offsets were within 0.38 eV, but 19 missed by over 1 eV, and the worst by 3.9 eV. Sorted afterwards, those with a face that is said to be made neutral by a partly filled plane, or with a warning of a field, did no better than predicting no change, and those with a gap of over 6 eV were about 1.2 eV off. The work and the dipole are unchecked. About a fifth of the library was added after this comparison: most of its magnets, ordered alloys and semimetals, every crystal of over 24 atoms, and those with Pr, Nd or a noble gas.", "properties": {"valence offset": {"bar": "missed, with a mean error in a change of 0.92 eV, against a bar of 0.35 and 1.76 for predicting no change", "least_change_taken_as_resolved": "0.95 eV"}, "conduction offset": {"bar": "missed, with a mean error in a change of 0.70 eV, against a bar of 0.35 and 1.42 for predicting no change", "least_change_taken_as_resolved": "0.95 eV"}}}, "warnings": ["Only those faces of CaSc₂O₄ that have small cells were tried, so it may have one of lower energy.", "Nothing tests how far the two crystals would react in time, or whether this interface could be grown. Other faces, endings or oxygen contents can give very different values."], "caution": "Some of these results are doubtful; see the notes after them.", "substrate": {"formula": "Hf2N2S", "space_group": "P-3m1", "lattice_lengths_A": [3.571, 3.571, 6.394], "face": "(0001)", "cells_in_the_ending": 1, "outer_planes_before_relaxing": "N, Hf at 0.4 Å, S at 2.3 Å", "on_the_relaxed_bare_face": "each element's outermost atom lies at a depth of 0.0 Å for N, 0.5 Å for Hf and 2.4 Å for S", "hse06_gap_eV": 1.75, "r2scan_rvv10_gap_without_spin_orbit_coupling_eV": 1.18, "spin_orbit_coupling_included": true, "bare_ionisation_energy_eV": 6.06, "bare_electron_affinity_eV": 4.31}, "film": {"formula": "CaSc2O4", "space_group": "Pnma", "lattice_lengths_A": [9.422, 3.139, 11.103], "face": "(100)", "cells_in_the_ending": 1, "outer_planes_before_relaxing": "Ca, O at 0.3 Å, O at 1.1 Å, Sc₂O at 1.6 Å (the cut goes through a plane of Ca₂, and leaves it partly filled, with Ca)", "on_the_relaxed_bare_face": "each element's outermost atom lies at a depth of 0.0 Å for Ca, 0.1 Å for O and 1.3 Å for Sc", "note": "The lattice lengths are the unstrained crystal's, and the bare levels the strained film's.", "hse06_gap_eV": 5.2, "r2scan_rvv10_gap_without_spin_orbit_coupling_eV": 3.99, "spin_orbit_coupling_included": false, "bare_ionisation_energy_eV": 5.35, "bare_electron_affinity_eV": 0.15}, "fit": "2 cells of CaSc₂O₄(100) on 6 of Hf₂N₂S(0001), with [010] along [1-100], in 66.3 Å² and 232 atoms; the film is strained by −1.5% and −3.5% in the plane and +2.0% along its normal", "values": {"valence_offset_eV": -1.35, "conduction_offset_eV": 2.1, "work_of_separation_J_per_m2": 0.99, "shortest_distance_across_A": 2.0, "interface_dipole_eV": -2.05, "alignment": "straddling (type I), with the lower conduction edge in Hf₂N₂S and the higher valence edge in Hf₂N₂S"}, "standard_errors": {}, "definitions": {"valence_offset_eV": "The film's valence edge less the substrate's.", "conduction_offset_eV": "The film's conduction edge less the substrate's.", "work_of_separation_J_per_m2": "The energy to part the interface into two relaxed slabs, with the film still strained.", "shortest_distance_across_A": "The shortest distance between an atom of the substrate and one of the film.", "interface_dipole_eV": "How far joining raises the film's levels against the substrate's, from where a common vacuum level puts them."}, "search": ["the learned potential PET-MAD, with D3's dispersion, relaxed 32 placings, and has a work of separation of 1.08 J/m² for this one", "Hf₂N₂S ends, before relaxing and in one cell of its face, in N, Hf at 0.4 Å, S at 2.3 Å", "CaSc₂O₄ ends, before relaxing and in one cell of its face, in Ca, O at 0.3 Å, O at 1.1 Å, Sc₂O at 1.6 Å (the cut goes through a plane of Ca₂, and leaves it partly filled, with Ca)"], "other_endings": [], "bonding": "shortest distance across 2.00 Å (O–Hf, the film's atom first); contacts within 1.17 times their covalent radii and 0.7 Å of both atoms' shortest: O–Hf 1.5 per nm² at 2.00 Å, Ca–N 3.0 per nm² at 2.42–2.44 Å", "structure": {"cell_A": [[0.0, 6.185, 0.0], [-10.712, 0.0, 0.0], [0.0, 0.0, 60.48]], "symbols": "N Hf S Hf N N Hf S Hf N N Hf S Hf N N Hf S Hf N N Hf S Hf N N Hf S Hf N N Hf S Hf N N Hf S Hf N N Hf S Hf N N Hf S Hf N N Hf S Hf N N Hf S Hf N N Hf S Hf N N Hf S Hf N N Hf S Hf N N Hf S Hf N N Hf S Hf N N Hf S Hf N N Hf S Hf N N Hf S Hf N N Hf S Hf N N Hf S Hf N N Hf S Hf N N Hf S Hf N Ca O O Sc O Sc O O Sc Sc O O O Ca Ca O O Sc O Sc O O Sc Sc O O O Ca Ca O O Sc O Sc O O Sc Sc O O O Ca Ca O O O Sc Sc O O Sc Sc O O O Ca Ca O O Sc O Sc O O Sc Sc O O O Ca Ca O O Sc O Sc O O Sc Sc O O O Ca Ca O O Sc O Sc O O Sc Sc O O O Ca Ca O O O Sc Sc O O Sc Sc O O O Ca", "substrate_atoms": 120, "positions_from_the_learned_potential_A": [[-7.14, 2.06, 7.8], [-5.36, 1.03, 8.34], [-7.14, 0.0, 10.23], [-7.14, 2.06, 12.12], [-5.36, 1.03, 12.57], [-7.14, 2.06, 14.29], [-5.36, 1.03, 14.73], [-7.14, -0.0, 16.62], [-7.14, 2.06, 18.52], [-5.36, 1.03, 18.96], [-7.14, 2.06, 20.68], [-5.36, 1.03, 21.12], [-7.14, -0.0, 23.02], [-7.14, 2.06, 24.91], [-5.36, 1.03, 25.35], [-7.13, 2.06, 27.07], [-5.34, 1.02, 27.52], [-7.13, 0.02, 29.42], [-7.13, 2.06, 31.29], [-5.38, 1.03, 31.88], [-8.93, 5.16, 7.8], [-7.14, 4.12, 8.34], [-8.93, 3.1, 10.23], [-8.93, 5.15, 12.12], [-7.14, 4.12, 12.57], [-8.93, 5.15, 14.29], [-7.14, 4.12, 14.73], [-8.93, 3.09, 16.62], [-8.93, 5.15, 18.52], [-7.14, 4.12, 18.96], [-8.93, 5.15, 20.68], [-7.14, 4.12, 21.12], [-8.93, 3.09, 23.02], [-8.93, 5.15, 24.91], [-7.14, 4.12, 25.35], [-8.92, 5.14, 27.06], [-7.14, 4.11, 27.49], [-8.9, 3.09, 29.38], [-8.89, 5.15, 31.11], [-7.17, 4.11, 31.88], [-3.57, 2.06, 7.8], [-1.79, 1.03, 8.34], [-3.57, 0.0, 10.23], [-3.57, 2.06, 12.12], [-1.79, 1.03, 12.57], [-3.57, 2.06, 14.29], [-1.79, 1.03, 14.73], [-3.57, -0.0, 16.62], [-3.57, 2.06, 18.52], [-1.79, 1.03, 18.96], [-3.57, 2.06, 20.68], [-1.79, 1.03, 21.12], [-3.57, -0.0, 23.02], [-3.57, 2.06, 24.91], [-1.79, 1.03, 25.35], [-3.58, 2.08, 27.07], [-1.79, 1.04, 27.54], [-3.68, 0.02, 29.39], [-3.57, 2.06, 31.29], [-1.79, 1.03, 31.81], [-5.36, 5.16, 7.8], [-3.57, 4.12, 8.34], [-5.35, 3.1, 10.23], [-5.36, 5.15, 12.12], [-3.57, 4.12, 12.57], [-5.36, 5.15, 14.29], [-3.57, 4.12, 14.73], [-5.36, 3.09, 16.62], [-5.36, 5.15, 18.52], [-3.57, 4.12, 18.96], [-5.36, 5.15, 20.68], [-3.57, 4.12, 21.12], [-5.36, 3.09, 23.02], [-5.36, 5.15, 24.91], [-3.57, 4.12, 25.35], [-5.36, 5.14, 27.06], [-3.56, 4.14, 27.52], [-5.38, 3.1, 29.47], [-5.31, 5.15, 31.31], [-3.57, 4.11, 31.95], [-0.0, 2.06, 7.8], [-8.93, 1.03, 8.34], [-10.71, 0.0, 10.23], [-0.0, 2.06, 12.12], [-8.93, 1.03, 12.57], [-10.71, 2.06, 14.29], [-8.93, 1.03, 14.73], [0.0, 0.0, 16.62], [-10.71, 2.06, 18.52], [-8.93, 1.03, 18.96], [-10.71, 2.06, 20.68], [-8.93, 1.03, 21.12], [0.0, 0.0, 23.02], [-10.71, 2.06, 24.91], [-8.93, 1.03, 25.35], [-10.71, 2.07, 27.06], [-8.94, 1.02, 27.5], [-10.64, 0.03, 29.33], [-0.08, 2.04, 31.12], [-9.0, 1.01, 31.85], [-1.79, 5.16, 7.8], [-0.0, 4.12, 8.34], [-1.78, 3.1, 10.23], [-1.79, 5.15, 12.12], [-0.0, 4.12, 12.57], [-1.79, 5.15, 14.29], [-0.0, 4.12, 14.73], [-1.79, 3.09, 16.62], [-1.79, 5.15, 18.52], [-0.0, 4.12, 18.96], [-1.79, 5.15, 20.68], [-0.0, 4.12, 21.12], [-1.79, 3.09, 23.02], [-1.79, 5.15, 24.91], [-0.0, 4.12, 25.35], [-1.79, 5.16, 27.07], [-0.01, 4.13, 27.51], [-1.81, 3.02, 29.38], [-1.73, 5.15, 32.17], [-10.58, 4.09, 31.82], [-4.55, 2.23, 52.68], [-6.19, 0.68, 52.53], [-2.99, 0.68, 51.96], [-1.65, 2.23, 51.2], [-9.0, 2.23, 51.28], [-7.04, 2.23, 51.34], [-0.6, 0.68, 50.65], [-5.07, 2.23, 50.4], [-9.36, 0.68, 50.02], [-4.0, 0.68, 49.73], [-7.3, 0.68, 49.82], [-2.56, 2.22, 49.4], [-10.01, 2.22, 48.56], [-1.09, 0.68, 48.19], [-6.63, 2.23, 48.2], [-4.67, 0.68, 47.79], [-7.9, 0.68, 46.98], [-9.32, 2.23, 46.58], [-2.0, 2.23, 46.57], [-4.04, 2.22, 46.48], [-10.5, 0.68, 46.03], [-5.86, 2.23, 45.56], [-1.61, 0.68, 45.12], [-7.04, 0.68, 45.01], [-3.65, 0.68, 45.02], [-8.46, 2.22, 44.61], [-0.98, 2.23, 43.8], [-9.8, 0.67, 43.42], [-4.44, 2.21, 43.37], [-6.34, 0.68, 42.99], [-3.11, 0.68, 42.18], [-1.68, 2.22, 41.78], [-9.0, 2.22, 41.77], [-6.97, 2.23, 41.67], [-0.5, 0.68, 41.22], [-5.14, 2.22, 40.76], [-9.39, 0.68, 40.31], [-3.97, 0.68, 40.21], [-7.36, 0.68, 40.21], [-2.54, 2.23, 39.8], [-10.03, 2.22, 38.99], [-1.25, 0.68, 38.61], [-6.48, 2.23, 38.59], [-4.66, 0.68, 38.22], [-7.9, 0.69, 37.39], [-1.94, 2.22, 37.0], [-9.36, 2.23, 37.02], [-4.03, 2.23, 36.79], [-10.45, 0.65, 36.39], [-5.95, 2.24, 36.12], [-1.69, 0.72, 35.51], [-7.0, 0.68, 35.57], [-3.63, 0.69, 35.52], [-8.39, 2.21, 34.95], [-0.84, 2.24, 34.35], [-9.85, 0.68, 34.09], [-4.55, 5.32, 52.68], [-6.19, 3.77, 52.53], [-2.99, 3.77, 51.96], [-1.65, 5.32, 51.2], [-9.0, 5.32, 51.28], [-7.04, 5.32, 51.34], [-0.6, 3.77, 50.65], [-5.07, 5.32, 50.4], [-9.36, 3.77, 50.02], [-4.0, 3.77, 49.73], [-7.3, 3.77, 49.82], [-2.56, 5.32, 49.4], [-10.01, 5.32, 48.56], [-1.09, 3.77, 48.19], [-6.63, 5.32, 48.2], [-4.67, 3.77, 47.79], [-7.9, 3.77, 46.98], [-9.32, 5.32, 46.58], [-2.0, 5.32, 46.57], [-4.04, 5.31, 46.48], [-10.5, 3.77, 46.03], [-5.86, 5.32, 45.56], [-1.61, 3.78, 45.12], [-7.04, 3.77, 45.01], [-3.65, 3.77, 45.02], [-8.46, 5.32, 44.61], [-0.98, 5.32, 43.8], [-9.8, 3.76, 43.42], [-4.44, 5.3, 43.37], [-6.34, 3.78, 42.99], [-3.11, 3.77, 42.18], [-1.68, 5.32, 41.78], [-9.0, 5.32, 41.77], [-6.97, 5.33, 41.67], [-0.5, 3.77, 41.22], [-5.14, 5.32, 40.76], [-9.39, 3.77, 40.31], [-3.97, 3.77, 40.21], [-7.36, 3.77, 40.21], [-2.54, 5.32, 39.8], [-10.02, 5.32, 39.0], [-1.25, 3.78, 38.63], [-6.46, 5.32, 38.59], [-4.66, 3.78, 38.23], [-7.91, 3.77, 37.38], [-1.94, 5.32, 36.97], [-9.33, 5.32, 37.04], [-4.01, 5.32, 36.76], [-10.44, 3.8, 36.38], [-5.95, 5.32, 36.11], [-1.68, 3.73, 35.54], [-7.01, 3.78, 35.55], [-3.63, 3.76, 35.54], [-8.41, 5.32, 34.95], [-1.14, 5.3, 34.09], [-9.84, 3.72, 34.07]], "relaxed_positions_A": [[-7.14, 2.06, 7.8], [-5.36, 1.03, 8.34], [-7.14, 0.0, 10.23], [-7.14, 2.06, 12.12], [-5.36, 1.03, 12.57], [-7.14, 2.06, 14.29], [-5.36, 1.03, 14.73], [-7.14, 0.0, 16.62], [-7.14, 2.06, 18.52], [-5.36, 1.03, 18.96], [-7.14, 2.06, 20.68], [-5.36, 1.03, 21.12], [-7.14, 0.0, 23.02], [-7.14, 2.06, 24.91], [-5.36, 1.03, 25.35], [-7.13, 2.06, 27.08], [-5.34, 1.02, 27.52], [-7.12, 0.03, 29.43], [-7.13, 2.06, 31.29], [-5.38, 1.03, 31.89], [-8.93, 5.16, 7.8], [-7.14, 4.12, 8.34], [-8.93, 3.1, 10.23], [-8.93, 5.15, 12.12], [-7.14, 4.12, 12.57], [-8.93, 5.15, 14.29], [-7.14, 4.12, 14.73], [-8.93, 3.09, 16.62], [-8.93, 5.15, 18.52], [-7.14, 4.12, 18.96], [-8.93, 5.15, 20.68], [-7.14, 4.12, 21.12], [-8.93, 3.09, 23.02], [-8.93, 5.15, 24.91], [-7.14, 4.12, 25.35], [-8.92, 5.15, 27.07], [-7.14, 4.11, 27.5], [-8.89, 3.09, 29.4], [-8.88, 5.15, 31.12], [-7.16, 4.11, 31.87], [-3.57, 2.06, 7.8], [-1.79, 1.03, 8.34], [-3.57, 0.0, 10.23], [-3.57, 2.06, 12.12], [-1.79, 1.03, 12.57], [-3.57, 2.06, 14.29], [-1.79, 1.03, 14.73], [-3.57, 0.0, 16.62], [-3.57, 2.06, 18.52], [-1.79, 1.03, 18.96], [-3.57, 2.06, 20.68], [-1.79, 1.03, 21.12], [-3.57, 0.0, 23.02], [-3.57, 2.06, 24.91], [-1.79, 1.03, 25.35], [-3.58, 2.07, 27.08], [-1.79, 1.04, 27.54], [-3.67, 0.03, 29.4], [-3.58, 2.07, 31.32], [-1.79, 1.05, 31.83], [-5.36, 5.16, 7.8], [-3.57, 4.12, 8.34], [-5.35, 3.1, 10.23], [-5.36, 5.15, 12.12], [-3.57, 4.12, 12.57], [-5.36, 5.15, 14.29], [-3.57, 4.12, 14.73], [-5.36, 3.09, 16.62], [-5.36, 5.15, 18.52], [-3.57, 4.12, 18.96], [-5.36, 5.15, 20.68], [-3.57, 4.12, 21.12], [-5.36, 3.09, 23.02], [-5.36, 5.15, 24.91], [-3.57, 4.12, 25.35], [-5.36, 5.14, 27.07], [-3.56, 4.14, 27.53], [-5.37, 3.1, 29.49], [-5.3, 5.15, 31.32], [-3.58, 4.12, 31.97], [-0.0, 2.06, 7.8], [-8.93, 1.03, 8.34], [-10.71, 0.0, 10.23], [-0.0, 2.06, 12.12], [-8.93, 1.03, 12.57], [-10.71, 2.06, 14.29], [-8.93, 1.03, 14.73], [0.0, 0.0, 16.62], [-10.71, 2.06, 18.52], [-8.93, 1.03, 18.96], [-10.71, 2.06, 20.68], [-8.93, 1.03, 21.12], [0.0, 0.0, 23.02], [-10.71, 2.06, 24.91], [-8.93, 1.03, 25.35], [-10.71, 2.07, 27.07], [-8.94, 1.03, 27.51], [-10.65, 0.03, 29.36], [-0.08, 2.04, 31.14], [-9.0, 1.01, 31.86], [-1.79, 5.16, 7.8], [-0.0, 4.12, 8.34], [-1.78, 3.1, 10.23], [-1.79, 5.15, 12.12], [0.0, 4.12, 12.57], [-1.79, 5.15, 14.29], [0.0, 4.12, 14.73], [-1.79, 3.09, 16.62], [-1.79, 5.15, 18.52], [0.0, 4.12, 18.96], [-1.79, 5.15, 20.68], [0.0, 4.12, 21.12], [-1.79, 3.09, 23.02], [-1.79, 5.15, 24.91], [0.0, 4.12, 25.35], [-1.79, 5.16, 27.08], [-0.01, 4.13, 27.51], [-1.8, 3.05, 29.41], [-1.72, 5.16, 32.18], [-10.56, 4.09, 31.84], [-4.54, 2.22, 52.71], [-6.18, 0.67, 52.56], [-2.98, 0.67, 52.0], [-1.65, 2.21, 51.24], [-8.99, 2.21, 51.32], [-7.03, 2.22, 51.37], [-0.59, 0.67, 50.68], [-5.06, 2.22, 50.44], [-9.35, 0.67, 50.06], [-4.0, 0.67, 49.77], [-7.29, 0.67, 49.86], [-2.55, 2.21, 49.44], [-10.0, 2.21, 48.6], [-1.09, 0.67, 48.23], [-6.62, 2.22, 48.24], [-4.66, 0.66, 47.83], [-7.89, 0.67, 47.02], [-9.31, 2.22, 46.62], [-1.99, 2.22, 46.61], [-4.03, 2.21, 46.52], [-10.49, 0.67, 46.07], [-5.85, 2.22, 45.6], [-1.6, 0.67, 45.15], [-7.03, 0.67, 45.05], [-3.64, 0.67, 45.06], [-8.46, 2.21, 44.65], [-0.97, 2.22, 43.83], [-9.79, 0.66, 43.46], [-4.44, 2.2, 43.41], [-6.33, 0.67, 43.03], [-3.1, 0.67, 42.22], [-1.67, 2.21, 41.81], [-8.99, 2.21, 41.81], [-6.96, 2.22, 41.71], [-0.5, 0.67, 41.26], [-5.13, 2.21, 40.8], [-9.38, 0.67, 40.35], [-3.96, 0.67, 40.25], [-7.35, 0.67, 40.25], [-2.53, 2.22, 39.84], [-10.02, 2.21, 39.02], [-1.23, 0.66, 38.65], [-6.47, 2.22, 38.63], [-4.65, 0.67, 38.26], [-7.9, 0.67, 37.42], [-1.94, 2.21, 37.02], [-9.35, 2.21, 37.06], [-4.03, 2.22, 36.83], [-10.44, 0.64, 36.41], [-5.94, 2.22, 36.16], [-1.68, 0.71, 35.54], [-6.99, 0.67, 35.6], [-3.63, 0.68, 35.54], [-8.37, 2.2, 34.98], [-0.82, 2.23, 34.36], [-9.82, 0.67, 34.13], [-4.54, 5.31, 52.71], [-6.18, 3.76, 52.56], [-2.98, 3.76, 52.0], [-1.65, 5.31, 51.24], [-8.99, 5.31, 51.32], [-7.03, 5.31, 51.37], [-0.59, 3.76, 50.68], [-5.06, 5.31, 50.44], [-9.35, 3.76, 50.06], [-4.0, 3.76, 49.77], [-7.29, 3.76, 49.86], [-2.55, 5.31, 49.44], [-10.0, 5.31, 48.6], [-1.09, 3.76, 48.23], [-6.62, 5.31, 48.24], [-4.66, 3.76, 47.83], [-7.89, 3.76, 47.02], [-9.31, 5.31, 46.62], [-1.99, 5.31, 46.61], [-4.03, 5.3, 46.52], [-10.49, 3.76, 46.07], [-5.85, 5.31, 45.6], [-1.6, 3.77, 45.15], [-7.03, 3.76, 45.05], [-3.64, 3.76, 45.06], [-8.46, 5.31, 44.65], [-0.97, 5.31, 43.83], [-9.79, 3.75, 43.46], [-4.44, 5.29, 43.41], [-6.33, 3.77, 43.03], [-3.1, 3.76, 42.22], [-1.67, 5.31, 41.81], [-8.99, 5.3, 41.81], [-6.96, 5.32, 41.71], [-0.5, 3.76, 41.26], [-5.13, 5.31, 40.8], [-9.38, 3.76, 40.35], [-3.96, 3.76, 40.25], [-7.35, 3.76, 40.25], [-2.53, 5.31, 39.84], [-10.02, 5.3, 39.03], [-1.23, 3.77, 38.66], [-6.46, 5.31, 38.63], [-4.65, 3.76, 38.26], [-7.9, 3.75, 37.41], [-1.93, 5.31, 36.99], [-9.32, 5.31, 37.08], [-4.0, 5.31, 36.8], [-10.43, 3.79, 36.41], [-5.94, 5.3, 36.15], [-1.67, 3.72, 35.56], [-7.0, 3.76, 35.58], [-3.62, 3.75, 35.56], [-8.39, 5.31, 34.98], [-1.14, 5.29, 34.08], [-9.82, 3.71, 34.12]], "largest_force_eV_per_A": 0.009}, "notes_on_the_results": {"warnings": ["In the slab of CaSc₂O₄, the elements' potentials have shifted from the bulk's by amounts that differ by 0.29 eV, and their mean places its edges.", "CaSc₂O₄'s bare levels, and so the dipole, are those of its partly filled plane, and may be far from a real surface's. So may the line-up, where the crystals hardly bond."]}, "run_times": ["structure search with the learned potential PET-MAD and D3 (232 atoms): 320 s on 16 vCPUs (AMD EPYC).", "r²SCAN+rVV10 potentials and edges of a bulk crystal in our DFT code, 2 runs (5 to 28 atoms): 5 to 17 s each on 16 vCPUs (AMD EPYC, Intel Xeon).", "HSE06 band edges of a bulk crystal in our DFT code (5 atoms): 7 s on 16 vCPUs (AMD EPYC).", "HSE06 band edges of a bulk crystal in our DFT code (28 atoms): 17 s on 60 vCPUs (AMD EPYC).", "r²SCAN+rVV10 relaxation of a slab in our DFT code, 3 runs (112 to 232 atoms): 76 to 2,731 s each on 16 vCPUs (AMD EPYC, Intel Xeon).", "r²SCAN+rVV10 single point of a slab in our DFT code, 3 runs (112 to 232 atoms): 48 to 477 s each on 16 vCPUs (AMD EPYC, Intel Xeon)."]}